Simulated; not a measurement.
{"formula": "Ce2US3", "space_group": "P-3m1", "property": "a calculation that gave no result", "of": {"calculation": "a core-hole calculation", "settings": {"element": "U"}}, "method": {"name": "a core-hole calculation in r²SCAN, for the crystal as relaxed in r²SCAN", "program": "VASP 6.6.1"}, "notes": ["The remaining notes are on the crystal's structure and ground state.", "r²SCAN leaves the 4f electron of trivalent Ce at the Fermi level, which can make an insulator a metal. A partly filled 4f shell has several states in r²SCAN, and a calculation can end in one that is up to 0.1 eV per atom above the lowest.", "A partly filled 5f shell has several states in r²SCAN, and a calculation can end in one that is up to 0.1 eV per atom above the lowest, with another gap and another ranking of the magnetic orders. In our tests, r²SCAN's volumes for metals with moments on uranium ran from 4% too small to 7% too large.", "DFT can miss strong correlation in the 5f bands of uranium, so the real states at the Fermi level may be quite different.", "r²SCAN can give a metal moments that are too large, or that the real one lacks, and can choose the wrong order."], "caution": "The crystal's structure or ground state is in some doubt; see the notes after the results.", "structure": {"cell": {"a": 4.071, "c": 9.84}, "sites": [["Ce", "2d", "1/3", "2/3", 0.3255], ["U", "1a", 0, 0, 0], ["S", "1b", 0, 0, 0.5], ["S", "2d", "1/3", "2/3", 0.8415]], "relaxed_in": "r²SCAN", "starting_structure": "a guess, made by putting other elements into another crystal's structure, and relaxing or resizing it with learned potentials"}, "ground_state": {"method": "r²SCAN", "program": "our DFT code", "energy_above_hull_meV_per_atom": 14, "magnetic_order": "ferrimagnetic", "kind_of_order_is_decided_in_this_method": false}, "notes_on_the_results": {"notes": ["It was stopped before it finished.", "The remaining notes are on the crystal's structure and ground state.", "The ground state's moments on uranium are the spins alone, without the orbital moments that spin–orbit coupling brings. The real moments on uranium, and their order, may be quite different, and in many such metals they vanish.", "The magnetic order is undecided, since the lowest states are too close to rank with confidence."]}, "run_times": {"this_calculation": ["VASP, r²SCAN ground state with its core levels (6 atoms, 576 k-points, spin-polarised): 15 min on 16 vCPUs (AMD EPYC).", "VASP, r²SCAN ΔSCF core-level binding energy from a ground state and a core-hole run, unfinished (48 atoms, 3×3×3 k-mesh, spin-polarised): 16 h on 16 vCPUs (AMD EPYC).", "Together these used 260 vCPU-hours."]}}